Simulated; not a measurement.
{"formula": "LiInSi2O6", "space_group": "C2/c", "property": "effective masses", "method": {"name": "r²SCAN without spin–orbit coupling or phonons, as the bare bands' conductivity masses, averaged over each edge's carriers at 300 K", "program": "The DFT code and BoltzTraP2 26.3.1", "known_error": "We have no test on bands as narrow as its holes', whose masses depend strongly on the functional, and whose real carriers often hop as small polarons, while in our tests the electrons' masses of 12 semiconductors were 8% off HSE06's."}, "notes": ["A carrier's mass is the harmonic mean over directions.", "The distance to the next band is the least at one k-point, among the states within 0.1 eV of the edge.", "Coordinates of k are in the reciprocal axes of the conventional cell.", "The remaining notes are on the crystal's structure and ground state.", "The gap in r²SCAN is typically 20 to 30% too narrow, by our tests."], "caution": "The crystal's structure or ground state is in some doubt; see the notes after the results.", "structure": {"cell": {"a": 9.812, "b": 9.104, "c": 5.393, "beta": 110.59}, "sites": [["Li", "4e", 0, 0.258, 0.25], ["In", "4e", 0, 0.6082, 0.25], ["Si", "8f", 0.1978, 0.0849, 0.7192], ["O", "8f", 0.1229, 0.417, 0.1641], ["O", "8f", 0.1267, 0.2431, 0.6305], ["O", "8f", 0.1465, 0.0194, 0.9552]], "relaxed_in": "r²SCAN", "starting_structure": "a guess, made by putting other elements into a known structure and scaling its cell"}, "values": {"electron_mass_mₑ": 0.48, "electron_masses_by_direction_mₑ": {"along a": 0.45, "along b": 0.47, "normal to the ab plane": 0.52}, "electron_density_of_states_mass_mₑ": 0.47, "effective_density_of_conduction_states_at_300_K_per_cm3": 8.2e+18, "conduction_bottom_at": "Γ", "distance_to_the_next_conduction_band_eV": 2.73, "hole_mass_mₑ": 5.1, "hole_masses_by_direction_mₑ": {"along b": 3.5, "at 17° from [10−1]": 4.9, "at 17° from [101]": 9.6}, "hole_density_of_states_mass_mₑ": 7.5, "effective_density_of_valence_states_at_300_K_per_cm3": 5.2e+20, "valence_top_at": "near k = (0, 0.55, 0)", "distance_to_the_next_valence_band_eV": 0.02}, "ground_state": {"method": "r²SCAN", "program": "dft", "energy_above_hull_meV_per_atom": 0, "magnetic_order": "none"}, "notes_on_the_results": {"notes": ["The remaining notes are on the crystal's structure and ground state.", "The crystal's relaxation moved far from the starting structure."]}, "run_times": {"this_property": ["r²SCAN single point with band energies, 5 runs (20 atoms, 45 k-points): from 10 s (bands at 84 k-points) to 31 s (bands at 320 k-points) on 16 vCPUs (Intel Xeon), summing to 84 s.", "r²SCAN single point with band energies (20 atoms, 45 k-points, bands at 1 k-point): 12 s on 4 vCPUs (Intel Xeon).", "BoltzTraP2, band interpolation and Boltzmann transport (20 atoms, 7 bands, 539 irreducible k-points): 7 s on 4 vCPUs (AMD EPYC).", "Together these used 24 vCPU-minutes."]}}